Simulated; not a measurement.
{"material": "Pnma LaRhO₃(100) on Cmc2₁ Bi₂SiO₅(110)", "family": "junctions of semiconductors and insulators", "design": {"substrate": "Bi2SiO5", "film": "LaRhO3", "fit": 1}, "method": "One abrupt interface between two stoichiometric slabs in vacuum, at 0 K, with the film strained to the substrate. Indices are on the axes of each space group's standard setting. Each crystal was relaxed beforehand in r²SCAN+rVV10 in VASP. The learned potential PET-MAD ranked its faces and endings, and with D3 chose the arrangement, and but for magnetic metals and some other magnets set the film's thinning and inner displacements and each slab's far face, which DFT holds as they are. r²SCAN+rVV10 in our DFT code (PAW, 480 eV, dipole correction) relaxed up to 6 Å on each side of the interface, and the same atoms of each slab alone, for up to three pairs of endings. The values are those of the pair with the highest work of separation less the cost of its two cuts, which is the potential's less what the bare slabs gain in DFT. Band edges are those of the unstrained bulk crystals in HSE06, plus any spin–orbit shift, lined up by the atoms' potentials in each slab's middle, and followed to the interface along any field there. The spin–orbit shifts of Bi₂SiO₅ are HSE06's own, on that build. They're how far the whole zone's edges move, against the mean potential, when the coupling is turned on. The spin–orbit shifts of LaRhO₃ are from r²SCAN in VASP.", "check_against_measurements": {"summary": "The valence offsets were compared with published measurements on 103 pairs, whatever face was measured, and the conduction offsets on 40, many of them derived from measured gaps. They were 0.91 and 0.93 eV off (root mean square). Half of the valence offsets were within 0.38 eV, but 19 missed by over 1 eV, and the worst by 3.9 eV. Sorted afterwards, those with a face that is said to be made neutral by a partly filled plane, or with a warning of a field, did no better than predicting no change, and those with a gap of over 6 eV were about 1.2 eV off. The work and the dipole are unchecked. About a fifth of the library was added after this comparison: most of its magnets, ordered alloys and semimetals, every crystal of over 24 atoms, and those with Pr, Nd or a noble gas.", "properties": {"valence offset": {"bar": "missed, with a mean error in a change of 0.92 eV, against a bar of 0.35 and 1.76 for predicting no change", "least_change_taken_as_resolved": "0.95 eV"}, "conduction offset": {"bar": "missed, with a mean error in a change of 0.70 eV, against a bar of 0.35 and 1.42 for predicting no change", "least_change_taken_as_resolved": "0.95 eV"}}}, "known_limit": "Our DFT code often warns that a k-mesh, which is shifted off Γ, lacks the crystal's symmetry. For 107 bulk crystals with that warning, the HSE06 gaps were within 0.1 eV of VASP's. Its effect on the slabs is untested.", "warnings": ["Nothing tests how far the two crystals would react in time, or whether this interface could be grown. Other faces, endings or oxygen contents can give very different values."], "caution": "Some of these results are doubtful; see the notes after them.", "substrate": {"formula": "Bi2SiO5", "space_group": "Cmc2_1", "lattice_lengths_A": [15.134, 5.467, 5.31], "face": "(110)", "cells_in_the_ending": 1, "outer_planes_before_relaxing": "BiO, O₃ at 1.0 Å, Si at 1.4 Å, Bi at 1.7 Å", "on_the_relaxed_bare_face": "each element's outermost atom lies at a depth of 0.0 Å for Bi, 0.5 Å for O and 1.8 Å for Si", "hse06_gap_eV": 3.65, "r2scan_rvv10_gap_without_spin_orbit_coupling_eV": 3.26, "spin_orbit_coupling_included": true, "bare_ionisation_energy_eV": 5.96, "bare_electron_affinity_eV": 2.31}, "film": {"formula": "LaRhO3", "space_group": "Pnma", "lattice_lengths_A": [5.721, 7.881, 5.514], "face": "(100)", "cells_in_the_ending": 1, "outer_planes_before_relaxing": "O₂, LaO at 0.9 Å, Rh₂O at 1.2 Å, La at 1.5 Å", "on_the_relaxed_bare_face": "each element's outermost atom lies at a depth of 0.0 Å for O, 0.6 Å for La and 1.1 Å for Rh", "note": "The lattice lengths are the unstrained crystal's, and the bare levels the strained film's.", "hse06_gap_eV": 2.15, "r2scan_rvv10_gap_without_spin_orbit_coupling_eV": 0.87, "spin_orbit_coupling_included": true, "bare_ionisation_energy_eV": 5.56, "bare_electron_affinity_eV": 3.41}, "fit": "1 cell of LaRhO₃(100) on 1 of Bi₂SiO₅(110), with [001] along [001], in 42.7 Å² and 144 atoms; the film is strained by +2.1% and −3.7% in the plane and +1.7% along its normal", "values": {"valence_offset_eV": 1.37, "conduction_offset_eV": -0.13, "work_of_separation_J_per_m2": 1.48, "shortest_distance_across_A": 2.17, "interface_dipole_eV": 0.97, "alignment": "between types I and II, as the two conduction edges are nearly level"}, "standard_errors": {}, "definitions": {"valence_offset_eV": "The film's valence edge less the substrate's.", "conduction_offset_eV": "The film's conduction edge less the substrate's.", "work_of_separation_J_per_m2": "The energy to part the interface into two relaxed slabs, with the film still strained.", "shortest_distance_across_A": "The shortest distance between an atom of the substrate and one of the film.", "interface_dipole_eV": "How far joining raises the film's levels against the substrate's, from where a common vacuum level puts them."}, "search": ["the learned potential PET-MAD, with D3's dispersion, relaxed 48 placings of 2 pairs of endings, and has a work of separation of 1.50 J/m² for this one", "Bi₂SiO₅ ends, before relaxing and in one cell of its face, in BiO, O₃ at 1.0 Å, Si at 1.4 Å, Bi at 1.7 Å", "LaRhO₃ ends, before relaxing and in one cell of its face, in O₂, LaO at 0.9 Å, Rh₂O at 1.2 Å, La at 1.5 Å"], "other_endings": null, "bonding": "shortest distance across 2.17 Å (O–Bi, the film's atom first); contacts within 1.17 times their covalent radii and 0.7 Å of both atoms' shortest: O–Bi 4.7 per nm² at 2.17–2.34 Å, Rh–O 2.3 per nm² at 2.25 Å, La–O 7.0 per nm² at 2.48–2.82 Å", "structure": {"cell_A": [[5.31, 0.0, 0.0], [0.0, 8.046, 0.0], [0.0, 0.0, 57.6]], "symbols": "Bi O O O O Si Bi O O Bi Si O O O O Bi Bi O O O O Si Bi O O Bi Si O O O O Bi Bi O O O O Si Bi O O Bi Si O O O O Bi Bi O O O O Si Bi O O Bi Si O O O O Bi O O La O Rh Rh O La O O O O La O Rh Rh O La O O O O La O Rh Rh O La O O O O La O Rh Rh O La O O O O La O Rh Rh O La O O O O La O Rh Rh O La O O O O La O Rh Rh O La O O O O La O Rh Rh O La O O", "substrate_atoms": 64, "positions_from_the_learned_potential_A": [[4.85, 4.35, 7.0], [3.32, 5.76, 7.49], [3.7, 2.76, 7.59], [0.66, 3.65, 8.6], [3.2, 0.24, 8.62], [3.05, 6.72, 8.77], [5.04, 1.54, 8.79], [1.51, 6.43, 9.33], [4.14, 6.16, 9.89], [2.44, 3.78, 10.11], [0.35, 6.21, 10.5], [0.7, 4.8, 11.18], [4.1, 2.15, 10.6], [1.43, 2.04, 10.79], [0.42, 7.44, 11.53], [2.65, 0.34, 11.67], [5.3, 2.79, 12.35], [3.05, 3.94, 12.42], [4.11, 1.1, 13.23], [1.45, 1.06, 13.33], [3.05, 6.56, 13.36], [2.94, 4.98, 13.65], [0.02, 7.51, 13.99], [1.52, 4.69, 14.45], [4.18, 4.6, 14.69], [2.68, 1.78, 15.15], [0.28, 4.31, 15.49], [0.39, 2.73, 15.78], [4.11, 0.18, 15.81], [1.45, 0.14, 15.91], [0.39, 5.34, 16.72], [2.68, 6.47, 16.85], [0.02, 0.96, 17.43], [3.05, 2.09, 17.56], [4.11, 7.29, 18.38], [1.45, 7.25, 18.47], [3.05, 4.7, 18.51], [2.94, 3.12, 18.79], [0.02, 5.65, 19.13], [1.52, 2.83, 19.59], [4.18, 2.74, 19.83], [2.68, 7.97, 20.3], [0.28, 2.45, 20.63], [0.39, 0.87, 20.92], [4.11, 6.37, 20.95], [1.45, 6.33, 21.05], [0.38, 3.47, 21.87], [2.69, 4.7, 22.06], [5.31, 7.2, 22.56], [3.15, 0.19, 22.66], [4.22, 5.44, 23.42], [1.58, 5.35, 23.94], [3.2, 2.72, 23.71], [3.04, 1.14, 23.95], [5.26, 3.74, 24.25], [1.61, 0.82, 24.68], [4.28, 0.62, 24.93], [2.63, 6.09, 25.7], [0.38, 0.69, 25.82], [0.66, 7.3, 26.51], [4.08, 4.51, 25.88], [1.74, 4.7, 27.27], [0.39, 2.02, 26.7], [2.93, 2.84, 26.9], [1.48, 4.37, 50.6], [1.48, 0.05, 50.6], [2.37, 2.21, 50.0], [4.69, 6.23, 49.69], [5.18, 0.12, 49.49], [5.18, 4.29, 49.49], [0.1, 2.21, 49.55], [2.33, 6.23, 49.42], [3.36, 3.83, 48.45], [3.35, 0.59, 48.46], [0.59, 4.5, 47.67], [0.59, 7.97, 47.67], [4.82, 2.21, 47.09], [2.78, 6.24, 46.98], [2.33, 0.2, 46.71], [2.33, 4.22, 46.71], [1.85, 2.21, 46.54], [5.05, 6.24, 46.28], [3.97, 3.83, 45.52], [3.97, 0.59, 45.52], [1.33, 4.62, 44.93], [1.32, 7.85, 44.93], [2.44, 2.21, 44.16], [4.5, 6.24, 43.92], [4.98, 0.2, 43.77], [4.98, 4.22, 43.78], [0.15, 2.21, 43.63], [2.21, 6.24, 43.39], [3.32, 3.82, 42.62], [3.32, 0.6, 42.62], [0.67, 4.62, 42.02], [0.67, 7.85, 42.02], [4.86, 2.21, 41.25], [2.8, 6.24, 41.01], [2.32, 0.2, 40.87], [2.32, 4.22, 40.87], [1.85, 2.21, 40.72], [5.09, 6.24, 40.48], [3.98, 3.83, 39.71], [3.99, 0.59, 39.72], [1.33, 4.62, 39.11], [1.32, 7.85, 39.12], [2.44, 2.21, 38.34], [4.5, 6.24, 38.1], [4.98, 0.2, 37.96], [4.98, 4.22, 37.96], [0.15, 2.21, 37.81], [2.21, 6.24, 37.58], [3.32, 3.82, 36.8], [3.32, 0.6, 36.81], [0.67, 4.62, 36.21], [0.67, 7.85, 36.21], [4.86, 2.21, 35.43], [2.8, 6.24, 35.2], [2.32, 0.2, 35.05], [2.32, 4.22, 35.05], [1.85, 2.21, 34.91], [5.09, 6.24, 34.67], [3.98, 3.83, 33.89], [3.99, 0.59, 33.9], [1.31, 4.61, 33.3], [1.3, 7.86, 33.3], [2.42, 2.23, 32.56], [4.48, 6.23, 32.35], [4.96, 0.17, 32.1], [4.96, 4.23, 32.11], [0.13, 2.21, 31.86], [2.16, 6.24, 31.75], [3.21, 3.92, 31.13], [3.23, 0.52, 31.12], [0.65, 4.73, 30.35], [0.65, 7.8, 30.32], [5.11, 2.03, 29.44], [2.98, 6.27, 29.39], [2.49, 0.2, 29.34], [2.43, 4.31, 29.36], [2.13, 2.25, 29.03], [5.19, 6.16, 28.56], [4.12, 3.89, 28.39], [3.96, 0.37, 28.11]], "relaxed_positions_A": [[4.85, 4.35, 7.0], [3.32, 5.76, 7.49], [3.7, 2.76, 7.59], [0.66, 3.65, 8.6], [3.2, 0.24, 8.62], [3.05, 6.72, 8.77], [5.04, 1.54, 8.79], [1.51, 6.43, 9.33], [4.14, 6.16, 9.89], [2.44, 3.78, 10.11], [0.35, 6.21, 10.5], [0.7, 4.8, 11.18], [4.1, 2.15, 10.6], [1.43, 2.04, 10.79], [0.42, 7.44, 11.53], [2.65, 0.34, 11.67], [5.3, 2.79, 12.35], [3.05, 3.94, 12.42], [4.11, 1.1, 13.23], [1.45, 1.06, 13.33], [3.05, 6.56, 13.36], [2.94, 4.98, 13.65], [0.02, 7.51, 13.99], [1.52, 4.69, 14.45], [4.18, 4.6, 14.69], [2.68, 1.78, 15.15], [0.28, 4.31, 15.49], [0.39, 2.73, 15.78], [4.11, 0.18, 15.81], [1.45, 0.14, 15.91], [0.39, 5.34, 16.72], [2.68, 6.47, 16.85], [0.02, 0.96, 17.43], [3.05, 2.09, 17.56], [4.11, 7.29, 18.38], [1.45, 7.25, 18.47], [3.05, 4.7, 18.51], [2.94, 3.12, 18.79], [0.02, 5.65, 19.13], [1.52, 2.83, 19.59], [4.18, 2.74, 19.83], [2.68, 7.97, 20.3], [0.28, 2.45, 20.63], [0.39, 0.87, 20.92], [4.11, 6.37, 20.95], [1.45, 6.33, 21.05], [0.38, 3.48, 21.86], [2.69, 4.7, 22.06], [5.31, 7.19, 22.57], [3.13, 0.19, 22.64], [4.22, 5.44, 23.42], [1.57, 5.37, 23.92], [3.19, 2.73, 23.69], [3.03, 1.15, 23.93], [5.27, 3.75, 24.25], [1.59, 0.82, 24.67], [4.27, 0.62, 24.9], [2.62, 6.09, 25.71], [0.37, 0.69, 25.8], [0.63, 7.29, 26.48], [4.07, 4.51, 25.85], [1.74, 4.7, 27.24], [0.36, 2.02, 26.68], [2.95, 2.83, 26.88], [1.48, 4.37, 50.59], [1.48, 0.05, 50.59], [2.37, 2.21, 49.99], [4.7, 6.23, 49.68], [5.18, 0.12, 49.48], [5.19, 4.29, 49.48], [0.1, 2.21, 49.54], [2.33, 6.23, 49.42], [3.36, 3.83, 48.45], [3.36, 0.59, 48.45], [0.59, 4.5, 47.67], [0.59, 7.97, 47.66], [4.82, 2.21, 47.08], [2.78, 6.24, 46.97], [2.33, 0.2, 46.7], [2.33, 4.22, 46.7], [1.85, 2.21, 46.53], [5.05, 6.24, 46.27], [3.97, 3.83, 45.51], [3.97, 0.59, 45.52], [1.33, 4.62, 44.92], [1.33, 7.85, 44.92], [2.44, 2.21, 44.15], [4.5, 6.24, 43.91], [4.98, 0.2, 43.77], [4.98, 4.22, 43.77], [0.15, 2.21, 43.62], [2.21, 6.24, 43.38], [3.32, 3.82, 42.61], [3.32, 0.6, 42.62], [0.67, 4.62, 42.01], [0.67, 7.85, 42.02], [4.87, 2.21, 41.24], [2.8, 6.24, 41.0], [2.33, 0.2, 40.86], [2.32, 4.22, 40.86], [1.85, 2.21, 40.71], [5.1, 6.24, 40.48], [3.98, 3.83, 39.7], [3.99, 0.59, 39.71], [1.33, 4.62, 39.1], [1.33, 7.85, 39.11], [2.44, 2.21, 38.34], [4.5, 6.24, 38.1], [4.98, 0.2, 37.95], [4.98, 4.22, 37.95], [0.15, 2.21, 37.81], [2.21, 6.24, 37.57], [3.32, 3.82, 36.79], [3.32, 0.6, 36.8], [0.67, 4.62, 36.2], [0.67, 7.85, 36.2], [4.87, 2.21, 35.43], [2.8, 6.24, 35.19], [2.33, 0.2, 35.04], [2.32, 4.22, 35.04], [1.85, 2.21, 34.9], [5.1, 6.24, 34.66], [3.98, 3.83, 33.89], [3.99, 0.59, 33.89], [1.31, 4.61, 33.3], [1.3, 7.87, 33.29], [2.41, 2.23, 32.55], [4.49, 6.23, 32.33], [4.96, 0.18, 32.09], [4.97, 4.24, 32.1], [0.13, 2.21, 31.86], [2.17, 6.24, 31.76], [3.24, 3.9, 31.1], [3.23, 0.52, 31.1], [0.66, 4.71, 30.34], [0.64, 7.81, 30.33], [5.11, 2.06, 29.44], [2.97, 6.27, 29.39], [2.48, 0.21, 29.31], [2.44, 4.31, 29.34], [2.16, 2.26, 29.0], [5.2, 6.16, 28.56], [4.12, 3.9, 28.36], [3.98, 0.38, 28.13]], "largest_force_eV_per_A": 0.017}, "notes_on_the_results": {"warnings": ["The comparison with measurements had no search of the whole zone, and took every spin–orbit shift from r²SCAN, so it doesn't test how the edges of Bi₂SiO₅ are found here."], "why_null": "Values of other_endings that aren't known to be sound are left out."}, "run_times": ["structure search with the learned potential PET-MAD and D3 (144 atoms): 405 s on 16 vCPUs (AMD EPYC).", "r²SCAN+rVV10 potentials and edges of a bulk crystal in our DFT code, 2 runs (16 to 20 atoms): 6 s each on 16 vCPUs (AMD EPYC).", "HSE06 band edges of a bulk crystal in our DFT code (16 atoms): 21 s on 16 vCPUs (AMD EPYC).", "HSE06 band edges of a bulk crystal in our DFT code (20 atoms): 7 s on 60 vCPUs (AMD EPYC).", "r²SCAN+rVV10 relaxation of a slab in our DFT code, 6 runs (64 to 144 atoms): 103 to 1,161 s each on 16 vCPUs (AMD EPYC, Intel Xeon).", "r²SCAN+rVV10 single point of a slab in our DFT code, 5 runs (64 to 144 atoms): 49 to 248 s each on 16 vCPUs (AMD EPYC, Intel Xeon).", "HSE06 band edges of Bi₂SiO₅, at listed points and over the zone, in our DFT code (16 atoms): 19 s on 16 vCPUs (AMD EPYC).", "HSE06 band edges of Bi₂SiO₅ over the zone, without and with spin–orbit coupling, each started from r²SCAN, in our DFT code (16 atoms): 125 s on 16 vCPUs (Intel Xeon).", "HSE06 band edges of LaRhO₃, at listed points and over the zone, in our DFT code (20 atoms): 22 s on 16 vCPUs (Intel Xeon)."]}